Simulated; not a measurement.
{"series": "Competing phases: a (hkl) superlattice of perovskite SrTiO₃ and BaZrO₃, with 3 and 1 planes of cations in turn, stress-free", "what_changes": "the layers' plane", "about": "These values are gathered from the members' own records, and the series may have further members that aren't given here. A pair of members is compared in the methods that have both. The methods disagree on it if two put it in opposite orders, each by more than any stated margin, and it's otherwise too close to tell if one is within that margin. Signs are counted likewise. A percentage is null where the mean size is within the margin. Agreement between methods doesn't show that they're right.", "quantities": [{"quantity": "its energy over the compounds into which it could split, in meV per formula unit", "methods_and_checks": ["DFT in VASP at 0 K, in small ordered cells, from structures that the learned potential PET-MAD proposed. Each functional has its own relaxations, but for HSE06, which is on the r²SCAN+rVV10 structures. For such cells it has no check against measurements."], "members": [{"member": "(001)", "r²SCAN+rVV10": 117.9, "PBEsol": 96.3, "LDA": 109.2, "HSE06": 114.3}, {"member": "(110)", "r²SCAN+rVV10": 133.7, "PBEsol": 112.7, "LDA": 130.9, "HSE06": 120.4}, {"member": "(111)", "r²SCAN+rVV10": 125.3, "PBEsol": 106.6, "LDA": 114.5, "HSE06": 122.6}], "agreement": {"margin": 1.5, "all methods": {"on_each_member's_sign": {"agree": 3, "disagree": 0}, "on_each_pair's_order": {"agree": 2, "disagree": 1}}, "PBEsol against r²SCAN+rVV10": {"on_each_member's_sign": {"agree": 3, "disagree": 0}, "on_each_pair's_order": {"agree": 3, "disagree": 0}, "mean_difference": -20.4, "mean_absolute_difference_as_percent_of_the_mean_size": 16.3, "mean_absolute_difference_in_changes_between_members_as_percent_of_their_mean_size": 18.4}, "LDA against r²SCAN+rVV10": {"on_each_member's_sign": {"agree": 3, "disagree": 0}, "on_each_pair's_order": {"agree": 3, "disagree": 0}, "mean_difference": -7.43, "mean_absolute_difference_as_percent_of_the_mean_size": 5.9, "mean_absolute_difference_in_changes_between_members_as_percent_of_their_mean_size": 50.6}, "HSE06 against r²SCAN+rVV10": {"on_each_member's_sign": {"agree": 3, "disagree": 0}, "on_each_pair's_order": {"agree": 2, "disagree": 1}, "mean_difference": -6.53, "mean_absolute_difference_as_percent_of_the_mean_size": 5.2, "mean_absolute_difference_in_changes_between_members_as_percent_of_their_mean_size": 67.1}}}]}